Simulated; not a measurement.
{"material": "Pmn2₁ Cu₂CdGeS₄(010) on R-3m NaN₃(11-20)", "family": "junctions of semiconductors and insulators", "design": {"substrate": "NaN3", "film": "Cu2CdGeS4", "fit": 1}, "method": "One abrupt interface between two stoichiometric slabs in vacuum, at 0 K, with the film strained to the substrate. Indices are on the axes of each space group's standard setting. Each crystal was relaxed beforehand in r²SCAN+rVV10 in VASP. The learned potential PET-MAD ranked its faces and endings, and with D3 chose the arrangement, and but for magnetic metals and some other magnets set the film's thinning and inner displacements and each slab's far face, which DFT holds as they are. r²SCAN+rVV10 in our DFT code (PAW, 480 eV, dipole correction) relaxed up to 6 Å on each side of the interface, and the same atoms of each slab alone, for up to three pairs of endings. The values are those of the pair with the highest work of separation less the cost of its two cuts, which is the potential's less what the bare slabs gain in DFT. Band edges are those of the unstrained bulk crystals in HSE06, plus any spin–orbit shift from r²SCAN in VASP, lined up by the atoms' potentials in each slab's middle, and followed to the interface along any field there.", "check_against_measurements": {"summary": "The valence offsets were compared with published measurements on 103 pairs, whatever face was measured, and the conduction offsets on 40, many of them derived from measured gaps. They were 0.91 and 0.93 eV off (root mean square). Half of the valence offsets were within 0.38 eV, but 19 missed by over 1 eV, and the worst by 3.9 eV. Sorted afterwards, those with a face that is said to be made neutral by a partly filled plane, or with a warning of a field, did no better than predicting no change, and those with a gap of over 6 eV were about 1.2 eV off. The work and the dipole are unchecked. About a fifth of the library was added after this comparison: most of its magnets, ordered alloys and semimetals, every crystal of over 24 atoms, and those with Pr, Nd or a noble gas.", "properties": {"valence offset": {"bar": "missed, with a mean error in a change of 0.92 eV, against a bar of 0.35 and 1.76 for predicting no change", "least_change_taken_as_resolved": "0.95 eV"}, "conduction offset": {"bar": "missed, with a mean error in a change of 0.70 eV, against a bar of 0.35 and 1.42 for predicting no change", "least_change_taken_as_resolved": "0.95 eV"}}}, "known_limit": "Our DFT code often warns that a k-mesh, which is shifted off Γ, lacks the crystal's symmetry. For 107 bulk crystals with that warning, the HSE06 gaps were within 0.1 eV of VASP's. Its effect on the slabs is untested.", "warnings": ["Nothing tests how far the two crystals would react in time, or whether this interface could be grown. Other faces, endings or oxygen contents can give very different values."], "caution": "Some of these results are doubtful; see the notes after them.", "substrate": {"formula": "NaN3", "space_group": "R-3m", "lattice_lengths_A": [3.551, 3.551, 15.253], "face": "(11-20)", "cells_in_the_ending": 1, "outer_planes_before_relaxing": "NaN₃, NaN₃ at 1.8 Å", "on_the_relaxed_bare_face": "each element's outermost atom lies at a depth of 0.0 Å for N and 0.2 Å for Na", "hse06_gap_eV": 5.24, "r2scan_rvv10_gap_without_spin_orbit_coupling_eV": 4.34, "spin_orbit_coupling_included": false, "bare_ionisation_energy_eV": 5.93, "bare_electron_affinity_eV": 0.69}, "film": {"formula": "Cu2CdGeS4", "space_group": "Pmn2_1", "lattice_lengths_A": [7.665, 6.509, 6.278], "face": "(010)", "cells_in_the_ending": 1, "outer_planes_before_relaxing": "Cu₂S₂, GeS at 1.0 Å, CdS at 1.2 Å", "on_the_relaxed_bare_face": "each element's outermost atom lies at a depth of 0.0 Å for S, 0.8 Å for Cu, 1.1 Å for Ge and 1.3 Å for Cd", "note": "The lattice lengths are the unstrained crystal's, and the bare levels the strained film's.", "hse06_gap_eV": 1.7, "r2scan_rvv10_gap_without_spin_orbit_coupling_eV": 0.82, "spin_orbit_coupling_included": true, "bare_ionisation_energy_eV": 5.86, "bare_electron_affinity_eV": 4.17}, "fit": "2 cells of Cu₂CdGeS₄(010) on 3 of NaN₃(11-20), with [001] along [1-100], in 93.8 Å² and 260 atoms; the film is strained by −0.5% and −2.0% in the plane and +1.4% along its normal", "values": {"valence_offset_eV": 1.17, "conduction_offset_eV": -2.37, "work_of_separation_J_per_m2": 0.3, "shortest_distance_across_A": 2.07, "interface_dipole_eV": 1.11, "alignment": "straddling (type I), with the lower conduction edge in Cu₂CdGeS₄ and the higher valence edge in Cu₂CdGeS₄"}, "standard_errors": {}, "definitions": {"valence_offset_eV": "The film's valence edge less the substrate's.", "conduction_offset_eV": "The film's conduction edge less the substrate's.", "work_of_separation_J_per_m2": "The energy to part the interface into two relaxed slabs, with the film still strained.", "shortest_distance_across_A": "The shortest distance between an atom of the substrate and one of the film.", "interface_dipole_eV": "How far joining raises the film's levels against the substrate's, from where a common vacuum level puts them."}, "search": ["the learned potential PET-MAD, with D3's dispersion, relaxed 32 placings, and has a work of separation of 0.34 J/m² for this one", "NaN₃ ends, before relaxing and in one cell of its face, in NaN₃, NaN₃ at 1.8 Å", "Cu₂CdGeS₄ ends, before relaxing and in one cell of its face, in Cu₂S₂, GeS at 1.0 Å, CdS at 1.2 Å"], "other_endings": [], "bonding": "shortest distance across 2.07 Å (Cu–N, the film's atom first); contacts within 1.17 times their covalent radii and 0.7 Å of both atoms' shortest: Cu–N 2.1 per nm² at 2.07–2.08 Å, S–Na 2.1 per nm² at 2.73–2.89 Å", "structure": {"cell_A": [[-2.301, 5.705, 0.0], [-14.146, -5.705, 0.0], [0.0, 0.0, 60.48]], "symbols": "Na N N N Na N N N Na N N N Na N N N Na N N N Na N N N Na N N N Na N N N Na N N N Na N N N Na N N N Na N N N Na N N N Na N N N Na N N N Na N N N Na N N N Na N N N Na N N N Na N N N Na N N N Na N N N Na N N N Na N N N Na N N N Na N N N Na N N N Na N N N Na N N N Na N N N Na N N N Na N N N Na N N N S S Cu Cu S Ge Cd S S Cd Ge S Cu Cu S S S S Cu Cu S Ge Cd S S Cd Ge S Cu Cu S S S S Cu Cu S Ge Cd S S Cd Ge S Cu Cu S S S S Cu Cu S Ge Cd S S Cd Ge S Cu Cu S S S S Cu Cu S Ge Cd S S Cd Ge S Cu Cu S S S S Cu Cu S Ge Cd S S Cd Ge S Cu Cu S S S S Cu Cu S Ge Cd S S Cd Ge S Cu Cu S S S S Cu Cu S Ge Cd S S Cd Ge S Cu Cu S S", "substrate_atoms": 132, "positions_from_the_learned_potential_A": [[-10.99, -0.02, 8.03], [-7.12, -2.87, 7.86], [-6.12, -2.25, 7.88], [-10.42, 2.23, 7.84], [-9.84, -2.86, 9.56], [-8.24, -0.01, 9.68], [-7.18, 0.48, 9.7], [-9.3, -0.5, 9.67], [-10.97, -0.0, 11.46], [-7.08, -2.85, 11.42], [-6.0, -2.41, 11.44], [-10.47, 2.41, 11.41], [-9.81, -2.85, 13.23], [-8.22, -0.0, 13.23], [-7.13, 0.44, 13.23], [-9.32, -0.44, 13.23], [-10.96, -0.0, 15.0], [-9.37, 2.85, 15.0], [-8.28, 3.29, 15.0], [-10.47, 2.41, 15.0], [-9.81, -2.85, 16.78], [-8.22, -0.0, 16.78], [-7.13, 0.44, 16.78], [-9.32, -0.44, 16.78], [-10.96, -0.0, 18.55], [-9.37, 2.85, 18.55], [-8.28, 3.29, 18.55], [-10.47, 2.41, 18.55], [-9.81, -2.85, 20.33], [-8.22, -0.0, 20.33], [-7.13, 0.44, 20.33], [-9.32, -0.44, 20.33], [-10.96, -0.08, 22.1], [-9.32, 2.81, 22.12], [-5.96, -2.4, 22.12], [-10.38, 2.31, 22.12], [-9.77, -2.97, 23.74], [-8.18, -0.06, 23.87], [-7.15, 0.48, 23.92], [-9.22, -0.59, 23.82], [-10.87, -0.28, 25.58], [-9.09, 2.39, 26.04], [-6.12, -2.46, 25.61], [-9.76, 1.53, 26.49], [-5.51, -0.02, 8.03], [-3.94, 2.84, 7.86], [-2.94, 3.45, 7.88], [-4.94, 2.23, 7.84], [-6.66, 2.84, 9.56], [-2.76, -0.01, 9.68], [-1.7, 0.48, 9.7], [-3.82, -0.5, 9.67], [-5.49, -0.0, 11.46], [-3.9, 2.85, 11.42], [-2.81, 3.29, 11.44], [-4.99, 2.41, 11.41], [-6.63, 2.85, 13.23], [-2.74, -0.0, 13.23], [-1.65, 0.44, 13.23], [-3.83, -0.44, 13.23], [-5.48, -0.0, 15.0], [-3.89, 2.85, 15.0], [-2.8, 3.29, 15.0], [-4.98, 2.41, 15.0], [-6.63, 2.85, 16.78], [-2.74, -0.0, 16.78], [-1.65, 0.44, 16.78], [-3.83, -0.44, 16.78], [-5.48, -0.0, 18.55], [-3.89, 2.85, 18.55], [-2.8, 3.29, 18.55], [-4.98, 2.41, 18.55], [-6.63, 2.85, 20.33], [-2.74, -0.0, 20.33], [-1.65, 0.44, 20.33], [-3.83, -0.44, 20.33], [-5.47, 0.01, 22.11], [-3.92, 2.9, 22.17], [-2.85, 3.38, 22.21], [-4.98, 2.41, 22.12], [-6.61, 2.85, 23.97], [-2.79, 0.05, 23.98], [-1.74, 0.57, 24.0], [-3.84, -0.47, 23.96], [-5.56, -0.06, 25.62], [-3.92, 3.02, 25.99], [-2.99, 3.69, 26.32], [-4.82, 2.37, 25.65], [-2.33, 5.69, 8.03], [-12.6, -2.87, 7.86], [-11.6, -2.25, 7.88], [-13.6, -3.48, 7.84], [-1.17, 2.84, 9.56], [-13.72, -0.01, 9.68], [-12.66, 0.48, 9.7], [-14.79, -0.5, 9.67], [-2.31, 5.7, 11.46], [-12.56, -2.85, 11.42], [-11.48, -2.41, 11.44], [-13.65, -3.3, 11.41], [-15.3, -2.85, 13.23], [-13.71, -0.0, 13.23], [-12.61, 0.44, 13.23], [-14.8, -0.44, 13.23], [-16.45, -0.0, 15.0], [-12.55, -2.85, 15.0], [-11.46, -2.41, 15.0], [-13.65, -3.29, 15.0], [-15.3, -2.85, 16.78], [-13.71, -0.0, 16.78], [-12.61, 0.44, 16.78], [-14.8, -0.44, 16.78], [-16.45, -0.0, 18.55], [-12.55, -2.85, 18.55], [-11.46, -2.41, 18.55], [-13.65, -3.29, 18.55], [-15.3, -2.85, 20.33], [-13.71, -0.0, 20.33], [-12.61, 0.44, 20.33], [-14.8, -0.44, 20.33], [-14.17, -5.63, 22.17], [-12.59, -2.85, 22.07], [-11.47, -2.49, 22.04], [-13.7, -3.21, 22.11], [-1.24, 2.98, 23.98], [-13.7, 0.01, 23.99], [-12.57, 0.33, 23.96], [-14.83, -0.31, 24.02], [-14.21, -5.45, 25.78], [-12.49, -2.86, 25.34], [-11.37, -2.52, 25.31], [-13.61, -3.19, 25.41], [-12.95, 0.09, 52.64], [-2.61, 4.26, 52.64], [-11.55, -3.77, 51.84], [-0.94, 0.51, 51.84], [-10.2, -2.02, 51.71], [-11.04, 0.07, 51.51], [-14.62, -1.26, 51.32], [-13.66, -3.64, 51.18], [-11.25, 0.59, 49.31], [-9.9, -2.76, 49.27], [-13.42, -4.23, 49.03], [-14.89, -0.58, 48.89], [-12.76, -0.63, 48.12], [-2.24, 3.6, 48.12], [-12.1, -2.81, 47.96], [-1.21, 1.58, 47.96], [-12.97, 0.16, 45.98], [-2.64, 4.32, 45.98], [-11.67, -3.52, 45.82], [-1.01, 0.79, 45.81], [-10.21, -1.98, 45.02], [-11.04, 0.08, 44.85], [-14.59, -1.32, 44.71], [-13.64, -3.66, 44.66], [-11.25, 0.61, 42.68], [-9.9, -2.74, 42.63], [-13.43, -4.2, 42.48], [-14.9, -0.56, 42.32], [-12.77, -0.63, 41.52], [-2.21, 3.61, 41.52], [-12.1, -2.81, 41.36], [-1.21, 1.58, 41.36], [-12.97, 0.16, 39.38], [-2.64, 4.32, 39.38], [-11.67, -3.52, 39.22], [-1.01, 0.79, 39.22], [-10.21, -1.98, 38.42], [-11.04, 0.08, 38.25], [-14.59, -1.32, 38.11], [-13.64, -3.66, 38.06], [-11.25, 0.61, 36.08], [-9.9, -2.74, 36.04], [-13.43, -4.2, 35.89], [-14.9, -0.56, 35.72], [-12.77, -0.63, 34.92], [-2.21, 3.61, 34.92], [-12.1, -2.81, 34.76], [-1.21, 1.58, 34.76], [-12.97, 0.14, 32.77], [-2.58, 4.32, 32.78], [-11.69, -3.53, 32.63], [-1.01, 0.75, 32.64], [-10.21, -2.0, 31.86], [-11.01, 0.07, 31.7], [-14.56, -1.36, 31.44], [-13.65, -3.72, 31.49], [-11.23, 0.63, 29.53], [-9.83, -2.7, 29.45], [-13.42, -4.22, 29.3], [-14.95, -0.61, 29.02], [-12.77, -0.86, 28.97], [-2.2, 3.5, 28.19], [-12.05, -2.84, 28.29], [-1.17, 1.49, 28.14], [-5.88, 2.95, 52.64], [-9.69, 1.41, 52.64], [-4.47, -0.92, 51.84], [-8.01, -2.35, 51.84], [-3.13, 0.84, 51.71], [-3.97, 2.92, 51.51], [-7.55, 1.59, 51.32], [-6.58, -0.79, 51.18], [-4.18, 3.44, 49.31], [-2.83, 0.09, 49.27], [-6.35, -1.37, 49.03], [-7.82, 2.27, 48.89], [-5.69, 2.22, 48.12], [-9.32, 0.75, 48.12], [-5.02, 0.05, 47.96], [-8.28, -1.27, 47.96], [-5.9, 3.01, 45.98], [-9.71, 1.47, 45.98], [-4.6, -0.66, 45.82], [-8.08, -2.06, 45.81], [-3.13, 0.87, 45.02], [-3.97, 2.93, 44.85], [-7.51, 1.54, 44.71], [-6.56, -0.81, 44.66], [-4.18, 3.46, 42.68], [-2.83, 0.11, 42.63], [-6.36, -1.35, 42.48], [-7.82, 2.29, 42.32], [-5.7, 2.22, 41.52], [-9.28, 0.76, 41.52], [-5.02, 0.05, 41.36], [-8.28, -1.27, 41.36], [-5.9, 3.01, 39.38], [-9.71, 1.47, 39.38], [-4.6, -0.66, 39.22], [-8.08, -2.06, 39.22], [-3.13, 0.87, 38.42], [-3.97, 2.93, 38.25], [-7.51, 1.54, 38.11], [-6.56, -0.81, 38.06], [-4.18, 3.46, 36.08], [-2.83, 0.11, 36.04], [-6.36, -1.35, 35.89], [-7.82, 2.29, 35.72], [-5.7, 2.22, 34.92], [-9.28, 0.76, 34.92], [-5.02, 0.05, 34.76], [-8.28, -1.27, 34.76], [-5.88, 3.03, 32.78], [-9.69, 1.48, 32.79], [-4.64, -0.67, 32.62], [-8.08, -2.07, 32.62], [-3.14, 0.85, 31.87], [-3.93, 2.92, 31.7], [-7.5, 1.56, 31.5], [-6.59, -0.8, 31.47], [-4.1, 3.48, 29.53], [-2.76, 0.12, 29.49], [-6.39, -1.3, 29.28], [-7.87, 2.34, 29.11], [-5.71, 2.09, 28.93], [-9.29, 0.76, 28.34], [-4.99, 0.09, 28.29], [-8.28, -1.24, 28.12]], "relaxed_positions_A": [[-10.99, -0.02, 8.03], [-7.12, -2.87, 7.86], [-6.12, -2.25, 7.88], [-10.42, 2.23, 7.84], [-9.84, -2.86, 9.56], [-8.24, -0.01, 9.68], [-7.18, 0.48, 9.7], [-9.3, -0.5, 9.67], [-10.97, -0.0, 11.46], [-7.08, -2.85, 11.42], [-6.0, -2.41, 11.44], [-10.47, 2.41, 11.41], [-9.81, -2.85, 13.23], [-8.22, 0.0, 13.23], [-7.13, 0.44, 13.23], [-9.32, -0.44, 13.23], [-10.96, 0.0, 15.0], [-9.37, 2.85, 15.0], [-8.28, 3.29, 15.0], [-10.47, 2.41, 15.0], [-9.81, -2.85, 16.78], [-8.22, 0.0, 16.78], [-7.13, 0.44, 16.78], [-9.32, -0.44, 16.78], [-10.96, 0.0, 18.55], [-9.37, 2.85, 18.55], [-8.28, 3.29, 18.55], [-10.47, 2.41, 18.55], [-9.81, -2.85, 20.33], [-8.22, 0.0, 20.33], [-7.13, 0.44, 20.33], [-9.32, -0.44, 20.33], [-10.96, -0.08, 22.11], [-9.32, 2.81, 22.11], [-5.97, -2.39, 22.1], [-10.39, 2.31, 22.12], [-9.76, -2.97, 23.75], [-8.19, -0.05, 23.86], [-7.15, 0.48, 23.9], [-9.23, -0.59, 23.82], [-10.88, -0.29, 25.62], [-9.09, 2.39, 25.99], [-6.15, -2.45, 25.54], [-9.74, 1.53, 26.46], [-5.51, -0.02, 8.03], [-3.94, 2.84, 7.86], [-2.94, 3.45, 7.88], [-4.94, 2.23, 7.84], [-6.66, 2.84, 9.56], [-2.76, -0.01, 9.68], [-1.7, 0.48, 9.7], [-3.82, -0.5, 9.67], [-5.49, -0.0, 11.46], [-3.9, 2.85, 11.42], [-2.81, 3.29, 11.44], [-4.99, 2.41, 11.41], [-6.63, 2.85, 13.23], [-2.74, 0.0, 13.23], [-1.65, 0.44, 13.23], [-3.83, -0.44, 13.23], [-5.48, 0.0, 15.0], [-3.89, 2.85, 15.0], [-2.8, 3.29, 15.0], [-4.98, 2.41, 15.0], [-6.63, 2.85, 16.78], [-2.74, 0.0, 16.78], [-1.65, 0.44, 16.78], [-3.83, -0.44, 16.78], [-5.48, 0.0, 18.55], [-3.89, 2.85, 18.55], [-2.8, 3.29, 18.55], [-4.98, 2.41, 18.55], [-6.63, 2.85, 20.33], [-2.74, 0.0, 20.33], [-1.65, 0.44, 20.33], [-3.83, -0.44, 20.33], [-5.47, 0.01, 22.12], [-3.91, 2.89, 22.16], [-2.84, 3.38, 22.21], [-4.98, 2.41, 22.1], [-6.61, 2.85, 23.97], [-2.79, 0.04, 23.97], [-1.73, 0.56, 24.0], [-3.84, -0.47, 23.94], [-5.57, -0.07, 25.62], [-3.9, 3.01, 25.94], [-2.98, 3.67, 26.3], [-4.8, 2.35, 25.59], [-2.33, 5.69, 8.03], [-12.6, -2.87, 7.86], [-11.6, -2.25, 7.88], [-13.6, -3.48, 7.84], [-1.17, 2.84, 9.56], [-13.72, -0.01, 9.68], [-12.66, 0.48, 9.7], [-14.79, -0.5, 9.67], [-2.31, 5.7, 11.46], [-12.56, -2.85, 11.42], [-11.48, -2.41, 11.44], [-13.65, -3.3, 11.41], [-15.3, -2.85, 13.23], [-13.71, 0.0, 13.23], [-12.61, 0.44, 13.23], [-14.8, -0.44, 13.23], [-16.45, 0.0, 15.0], [-12.55, -2.85, 15.0], [-11.46, -2.41, 15.0], [-13.65, -3.29, 15.0], [-15.3, -2.85, 16.78], [-13.71, 0.0, 16.78], [-12.61, 0.44, 16.78], [-14.8, -0.44, 16.78], [-16.45, 0.0, 18.55], [-12.55, -2.85, 18.55], [-11.46, -2.41, 18.55], [-13.65, -3.29, 18.55], [-15.3, -2.85, 20.33], [-13.71, 0.0, 20.33], [-12.61, 0.44, 20.33], [-14.8, -0.44, 20.33], [-14.17, -5.63, 22.18], [-12.59, -2.85, 22.07], [-11.47, -2.49, 22.02], [-13.7, -3.22, 22.11], [-1.24, 2.98, 24.01], [-13.7, 0.0, 23.97], [-12.57, 0.33, 23.94], [-14.82, -0.32, 24.0], [-14.2, -5.47, 25.8], [-12.49, -2.86, 25.32], [-11.37, -2.51, 25.3], [-13.6, -3.22, 25.4], [-12.95, 0.1, 52.65], [-2.61, 4.27, 52.65], [-11.55, -3.76, 51.85], [-0.94, 0.52, 51.85], [-10.2, -2.01, 51.72], [-11.04, 0.08, 51.52], [-14.62, -1.25, 51.33], [-13.65, -3.63, 51.19], [-11.25, 0.6, 49.32], [-9.9, -2.75, 49.28], [-13.42, -4.22, 49.04], [-14.89, -0.57, 48.9], [-12.76, -0.63, 48.13], [-2.24, 3.61, 48.13], [-12.1, -2.8, 47.97], [-1.21, 1.59, 47.97], [-12.97, 0.17, 45.99], [-2.64, 4.33, 45.99], [-11.67, -3.51, 45.83], [-1.0, 0.8, 45.82], [-10.21, -1.97, 45.03], [-11.04, 0.09, 44.86], [-14.59, -1.31, 44.72], [-13.64, -3.66, 44.67], [-11.25, 0.62, 42.69], [-9.9, -2.74, 42.65], [-13.43, -4.19, 42.5], [-14.89, -0.55, 42.33], [-12.77, -0.62, 41.53], [-2.21, 3.62, 41.53], [-12.1, -2.8, 41.37], [-1.21, 1.59, 41.37], [-12.97, 0.17, 39.39], [-2.64, 4.33, 39.39], [-11.67, -3.51, 39.23], [-1.0, 0.8, 39.23], [-10.21, -1.97, 38.43], [-11.04, 0.09, 38.26], [-14.59, -1.31, 38.12], [-13.64, -3.66, 38.07], [-11.25, 0.62, 36.09], [-9.9, -2.74, 36.05], [-13.43, -4.19, 35.9], [-14.89, -0.55, 35.73], [-12.77, -0.62, 34.93], [-2.21, 3.62, 34.93], [-12.1, -2.8, 34.77], [-1.21, 1.59, 34.77], [-12.98, 0.15, 32.77], [-2.58, 4.33, 32.78], [-11.68, -3.52, 32.63], [-1.02, 0.75, 32.65], [-10.21, -1.99, 31.86], [-11.02, 0.08, 31.7], [-14.56, -1.36, 31.44], [-13.65, -3.72, 31.49], [-11.23, 0.64, 29.52], [-9.83, -2.68, 29.47], [-13.43, -4.21, 29.3], [-14.96, -0.61, 29.01], [-12.79, -0.85, 28.96], [-2.21, 3.49, 28.21], [-12.05, -2.82, 28.29], [-1.18, 1.49, 28.14], [-5.88, 2.95, 52.65], [-9.68, 1.42, 52.65], [-4.47, -0.91, 51.85], [-8.01, -2.34, 51.85], [-3.13, 0.85, 51.72], [-3.97, 2.93, 51.52], [-7.55, 1.6, 51.33], [-6.58, -0.78, 51.19], [-4.18, 3.45, 49.32], [-2.82, 0.1, 49.28], [-6.34, -1.37, 49.04], [-7.82, 2.28, 48.9], [-5.68, 2.23, 48.13], [-9.32, 0.76, 48.13], [-5.02, 0.06, 47.97], [-8.28, -1.26, 47.97], [-5.9, 3.02, 45.99], [-9.71, 1.48, 45.99], [-4.6, -0.66, 45.83], [-8.08, -2.05, 45.82], [-3.13, 0.88, 45.03], [-3.97, 2.94, 44.86], [-7.51, 1.55, 44.72], [-6.56, -0.8, 44.67], [-4.17, 3.47, 42.69], [-2.83, 0.12, 42.65], [-6.35, -1.34, 42.5], [-7.82, 2.3, 42.33], [-5.7, 2.23, 41.53], [-9.28, 0.77, 41.53], [-5.02, 0.06, 41.37], [-8.28, -1.26, 41.37], [-5.9, 3.02, 39.39], [-9.71, 1.48, 39.39], [-4.6, -0.66, 39.23], [-8.08, -2.05, 39.23], [-3.13, 0.88, 38.43], [-3.97, 2.94, 38.26], [-7.51, 1.55, 38.12], [-6.56, -0.8, 38.07], [-4.17, 3.47, 36.09], [-2.83, 0.12, 36.05], [-6.35, -1.34, 35.9], [-7.82, 2.3, 35.73], [-5.7, 2.23, 34.93], [-9.28, 0.77, 34.93], [-5.02, 0.06, 34.77], [-8.28, -1.26, 34.77], [-5.89, 3.03, 32.79], [-9.69, 1.49, 32.79], [-4.63, -0.67, 32.63], [-8.09, -2.07, 32.64], [-3.14, 0.86, 31.88], [-3.94, 2.93, 31.7], [-7.51, 1.55, 31.5], [-6.59, -0.81, 31.47], [-4.11, 3.49, 29.53], [-2.76, 0.13, 29.52], [-6.39, -1.29, 29.29], [-7.86, 2.34, 29.11], [-5.7, 2.09, 28.91], [-9.28, 0.76, 28.34], [-4.97, 0.09, 28.28], [-8.27, -1.24, 28.11]], "largest_force_eV_per_A": 0.073}, "notes_on_the_results": {"warnings": ["The joined cell has rearranged, moving an atom of N in NaN₃ by 1.4 Å, and another search could end elsewhere."]}, "run_times": ["structure search with the learned potential PET-MAD and D3 (260 atoms): 1,232 s on 16 vCPUs (AMD EPYC).", "r²SCAN+rVV10 potentials and edges of a bulk crystal in our DFT code, 2 runs (4 to 16 atoms): 3 to 12 s each on 16 vCPUs (AMD EPYC).", "HSE06 band edges of a bulk crystal in our DFT code, 2 runs (4 to 16 atoms): 7 to 14 s each on 16 vCPUs (AMD EPYC).", "r²SCAN+rVV10 relaxation of a slab in our DFT code, 3 runs (128 to 260 atoms): 169 to 2,653 s each on 16 vCPUs (Intel Xeon).", "r²SCAN+rVV10 single point of a slab in our DFT code, 3 runs (128 to 260 atoms): 82 to 518 s each on 16 vCPUs (AMD EPYC, Intel Xeon)."]}